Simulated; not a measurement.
{"material": "Pm-3m ScAl₃(100) on Pnma La₂S₃(100)", "family": "metals on semiconductors and insulators", "design": {"substrate": "La2S3", "film": "ScAl3", "fit": 1}, "method": "Our DFT code. r²SCAN+rVV10 with PAW at 480 eV and a dipole correction, on two stoichiometric slabs that meet at one interface, in vacuum. A metal's slab is about 12 Å thick, and another's about 18 to 22 Å, or less in the densest crystals. The learned potential PET-MAD, with D3, thins the strained film, relaxes each slab's far face, and searches the placings of a few stored endings. It moves a magnetic metal, and some other magnets, only as a whole, and those thin as a usual metal does. For up to three pairs of endings, DFT then relaxes up to 6 Å on each side of the interface, with the rest of the film rigid, and the same atoms of each slab alone. The values are those of the pair with the highest work of separation less the cost of its two cuts, which is the potential's less what the bare slabs gain in DFT. Band edges are the unstrained bulk crystals' in HSE06, plus spin–orbit shifts from r²SCAN in VASP where an element is as heavy as Cu (in a magnet, only with Se, Br, Te or I). They are lined up by the atoms' potentials in each slab's middle, and followed to the interface along any field there. Where a metal's carriers enter r²SCAN's own bands, they are read just behind the relaxed atoms. The crystals were relaxed once beforehand in VASP's r²SCAN+rVV10, and PET-MAD ranked their faces.", "check_against_measurements": {"summary": "The barriers were compared with published measurements on 249 pairs, whatever face was measured and with a pair's two barriers related by its measured gap, and were 0.45 eV off for electrons and 0.53 for holes (root mean square), with the largest misses on wide gaps. Their differences between two substrates under one metal beat predicting none, though for electrons only narrowly without the gaps of over 5 eV, but those between two metals on one substrate didn't: they were 0.44 eV off against 0.38, though 70% of those measured at 0.2 eV or more had the right sign. The works were compared with those of 62 pairs, mostly from liquid drops on ceramics or glass and then raised by 28% (the median by which the solid metals' calculated surface energies exceed their liquids' measured surface tensions), and were 0.76 J/m² too high on average, most of all on nitrides, SiC and diamond, and their differences were worse than predicting none (1.04 against 0.54 J/m²). The dipole is unchecked. Where two metals' barriers were calculated to differ by 0.65 eV or more, the measured difference was typically a third of that, so a ranking of metals is the calculation's, and may not hold in real contacts. The 25 electron barriers that were calculated at 0.6 eV or less, with 1.5 eV or more for holes, were 0.5 eV too low on average. About a fifth of the library was added after this comparison: most of its magnets, ordered alloys and semimetals, every crystal of over 24 atoms, and those with Pr, Nd or a noble gas. Eleven electron barriers with those metals, seven of them Cr's, were then 0.77 eV off, or 0.43 without Cr on BN, which was 2.2 eV too low. Three more were stopped unfinished.", "properties": {"electron barrier": {"bar": "missed, with an error in a change of substrate of 0.63 eV, against a bar of 0.40 and 1.31 for predicting no change", "least_change_taken_as_resolved": "0.65 eV"}, "hole barrier": {"bar": "missed, with an error in a change of substrate of 0.80 eV, against a bar of 0.40 and 1.71 for predicting no change", "least_change_taken_as_resolved": "0.8 eV"}}, "failed": {"a barrier's change between two metals on one substrate": "an error of 0.44 eV, against a bar of 0.40 and 0.38 for predicting no change", "work of separation": "an error in a change of 1.04 J/m², against a bar of 0.45 and 0.54 for predicting no change"}}, "known_limit": "Against measurements of liquid metals on crystals with a gap, this method's works of separation did worse than predicting no change. They are those of ideal, clean faces, and can be many times the measured ones, above all on diamond, SiC and nitrides.", "no_result": "The band edges of bulk La₂S₃ couldn't be calculated, so no DFT was run on the interface. The electrons did not reach self-consistency.", "run_times": ["structure search with the learned potential PET-MAD and D3 (108 atoms): 189 s on 16 vCPUs (AMD EPYC).", "r²SCAN+rVV10 potentials and edges of a bulk crystal in our DFT code (20 atoms): 9 s on 16 vCPUs (AMD EPYC).", "HSE06 band edges of a bulk crystal in our DFT code (20 atoms): 6 s on 60 vCPUs (AMD EPYC).", "a step, with no result: 318 s on 16 vCPUs (AMD EPYC)."]}